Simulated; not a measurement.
{"material": "R-3m BaTiF₆(10-10) on Pnma Sr₂Sn(100)", "family": "junctions of semiconductors and insulators", "design": {"substrate": "Sr2Sn", "film": "BaTiF6", "fit": 1}, "method": "One abrupt interface between two stoichiometric slabs in vacuum, at 0 K, with the film strained to the substrate. Indices are on the axes of each space group's standard setting. Each crystal was relaxed beforehand in r²SCAN+rVV10 in VASP. The learned potential PET-MAD ranked its faces and endings, and with D3 chose the arrangement, and but for magnetic metals and some other magnets set the film's thinning and inner displacements and each slab's far face, which DFT holds as they are. r²SCAN+rVV10 in our DFT code (PAW, 480 eV, dipole correction) relaxed up to 6 Å on each side of the interface, and the same atoms of each slab alone, for up to three pairs of endings. The values are those of the pair with the highest work of separation less the cost of its two cuts, which is the potential's less what the bare slabs gain in DFT. Band edges are those of the unstrained bulk crystals in HSE06, plus any spin–orbit shift from r²SCAN in VASP, lined up by the atoms' potentials in each slab's middle, and followed to the interface along any field there.", "check_against_measurements": {"summary": "The valence offsets were compared with published measurements on 103 pairs, whatever face was measured, and the conduction offsets on 40, many of them derived from measured gaps. They were 0.91 and 0.93 eV off (root mean square). Half of the valence offsets were within 0.38 eV, but 19 missed by over 1 eV, and the worst by 3.9 eV. Sorted afterwards, those with a face that is said to be made neutral by a partly filled plane, or with a warning of a field, did no better than predicting no change, and those with a gap of over 6 eV were about 1.2 eV off. The work and the dipole are unchecked. About a fifth of the library was added after this comparison: most of its magnets, ordered alloys and semimetals, every crystal of over 24 atoms, and those with Pr, Nd or a noble gas.", "properties": {"valence offset": {"bar": "missed, with a mean error in a change of 0.92 eV, against a bar of 0.35 and 1.76 for predicting no change", "least_change_taken_as_resolved": "0.95 eV"}, "conduction offset": {"bar": "missed, with a mean error in a change of 0.70 eV, against a bar of 0.35 and 1.42 for predicting no change", "least_change_taken_as_resolved": "0.95 eV"}}}, "warnings": ["Nothing tests how far the two crystals would react in time, or whether this interface could be grown. Other faces, endings or oxygen contents can give very different values."], "caution": "Some of these results are doubtful; see the notes after them.", "substrate": {"formula": "Sr2Sn", "space_group": "Pnma", "lattice_lengths_A": [8.388, 5.35, 10.078], "face": "(100)", "cells_in_the_ending": 1, "outer_planes_before_relaxing": "Sr, Sr at 1.1 Å, Sn₂ at 1.9 Å, Sr at 2.7 Å", "on_the_relaxed_bare_face": "each element's outermost atom lies at a depth of 0.0 Å for Sr and 1.3 Å for Sn", "hse06_gap_eV": 0.53, "r2scan_rvv10_gap_without_spin_orbit_coupling_eV": 0.47, "spin_orbit_coupling_included": true, "bare_ionisation_energy_eV": 2.36, "bare_electron_affinity_eV": 1.83}, "film": {"formula": "BaTiF6", "space_group": "R-3m", "lattice_lengths_A": [7.346, 7.346, 7.177], "face": "(10-10)", "cells_in_the_ending": 1, "outer_planes_before_relaxing": "F, F₂ at 0.7 Å, BaTi at 1.5 Å, F₃ at 2.2 Å (the cut goes through a plane of F₃, and leaves it partly filled, with F)", "on_the_relaxed_bare_face": "each element's outermost atom lies at a depth of 0.0 Å for F, 1.3 Å for Ti and 1.5 Å for Ba", "note": "The lattice lengths are the unstrained crystal's, and the bare levels the strained film's.", "hse06_gap_eV": 6.64, "r2scan_rvv10_gap_without_spin_orbit_coupling_eV": 4.98, "spin_orbit_coupling_included": true, "bare_ionisation_energy_eV": 10.52, "bare_electron_affinity_eV": 3.88}, "fit": "2 cells of BaTiF₆(10-10) on 2 of Sr₂Sn(100), with [1-21-3] along [001], in 107.8 Å² and 216 atoms; the film is strained by +4.4% and −2.1% in the plane and −0.3% along its normal", "values": {"valence_offset_eV": -6.13, "conduction_offset_eV": -0.02, "work_of_separation_J_per_m2": 0.91, "shortest_distance_across_A": 2.4, "interface_dipole_eV": 2.02, "alignment": "between types I and II, as the two conduction edges are nearly level"}, "standard_errors": {"valence_offset_eV": 0.2, "conduction_offset_eV": 0.2, "interface_dipole_eV": 0.2}, "definitions": {"valence_offset_eV": "The film's valence edge less the substrate's.", "conduction_offset_eV": "The film's conduction edge less the substrate's.", "work_of_separation_J_per_m2": "The energy to part the interface into two relaxed slabs, with the film still strained.", "shortest_distance_across_A": "The shortest distance between an atom of the substrate and one of the film.", "interface_dipole_eV": "How far joining raises the film's levels against the substrate's, from where a common vacuum level puts them.", "standard_errors": "Rough allowances for tied endings, a field in a slab, charge in r²SCAN's bands or a semimetal's gap on the k-mesh. They aren't statistical, and leave out the method's own error."}, "search": ["the learned potential PET-MAD, with D3's dispersion, relaxed 32 placings, and has a work of separation of 1.16 J/m² for this one", "Sr₂Sn ends, before relaxing and in one cell of its face, in Sr, Sr at 1.1 Å, Sn₂ at 1.9 Å, Sr at 2.7 Å", "BaTiF₆ ends, before relaxing and in one cell of its face, in F, F₂ at 0.7 Å, BaTi at 1.5 Å, F₃ at 2.2 Å (the cut goes through a plane of F₃, and leaves it partly filled, with F)"], "other_endings": [], "bonding": "shortest distance across 2.40 Å (F–Sr, the film's atom first); contacts within 1.17 times their covalent radii and 0.7 Å of both atoms' shortest: F–Sr 13.0 per nm² at 2.40–2.69 Å, Ba–Sn 0.9 per nm² at 3.91 Å", "structure": {"cell_A": [[0.0, 10.078, 0.0], [-10.701, 0.0, 0.0], [0.0, 0.0, 60.48]], "symbols": "Sr Sr Sn Sn Sr Sr Sr Sr Sn Sn Sr Sr Sr Sr Sn Sn Sr Sr Sr Sr Sn Sn Sr Sr Sr Sr Sn Sn Sr Sr Sr Sr Sn Sn Sr Sr Sr Sr Sn Sn Sr Sr Sr Sr Sn Sn Sr Sr Sr Sr Sn Sn Sr Sr Sr Sr Sn Sn Sr Sr Sr Sr Sn Sn Sr Sr Sr Sr Sn Sn Sr Sr F F F Ba Ti F F F F F F Ba Ti F F F F F F Ba Ti F F F F F F Ba Ti F F F F F F Ba Ti F F F F F F Ba Ti F F F F F F Ba Ti F F F F F F Ba Ti F F F F F F Ba Ti F F F F F F Ba Ti F F F F F F Ba Ti F F F F F F Ba Ti F F F F F F Ba Ti F F F F F F Ba Ti F F F F F F Ba Ti F F F F F F Ba Ti F F F F F F Ba Ti F F F F F F Ba Ti F F F", "substrate_atoms": 72, "positions_from_the_learned_potential_A": [[-4.01, 8.2, 7.9], [-4.01, 4.12, 8.38], [-1.33, 6.24, 9.17], [-4.01, 1.13, 9.62], [-1.33, 9.5, 10.33], [-1.33, 3.24, 11.31], [-4.01, 6.86, 11.76], [-4.01, 0.74, 12.93], [-1.34, 9.0, 13.7], [-4.01, 3.96, 13.72], [-1.34, 5.78, 14.5], [-1.34, 1.82, 15.63], [-4.01, 8.25, 15.99], [-4.01, 4.3, 17.12], [-1.34, 6.12, 17.9], [-4.01, 1.08, 17.92], [-1.34, 9.33, 18.7], [-1.34, 3.21, 19.83], [-4.01, 6.86, 20.18], [-4.01, 0.74, 21.31], [-1.34, 9.0, 22.09], [-4.01, 3.96, 22.11], [-1.34, 5.78, 22.89], [-1.34, 1.82, 24.02], [-4.01, 8.25, 24.38], [-4.01, 4.3, 25.51], [-1.34, 6.12, 26.29], [-4.01, 1.08, 26.31], [-1.36, 9.3, 27.29], [-1.5, 3.05, 28.26], [-4.15, 6.88, 28.57], [-4.18, 0.83, 30.28], [-1.38, 9.2, 30.72], [-4.09, 4.18, 30.56], [-1.22, 5.77, 31.09], [-0.2, 1.99, 32.7], [-9.36, 8.2, 7.9], [-9.36, 4.12, 8.38], [-6.68, 6.24, 9.17], [-9.36, 1.13, 9.62], [-6.68, 9.5, 10.33], [-6.68, 3.24, 11.31], [-9.36, 6.86, 11.76], [-9.36, 0.74, 12.93], [-6.69, 9.0, 13.7], [-9.36, 3.96, 13.72], [-6.69, 5.78, 14.5], [-6.69, 1.82, 15.63], [-9.36, 8.25, 15.99], [-9.36, 4.3, 17.12], [-6.69, 6.12, 17.9], [-9.36, 1.08, 17.92], [-6.69, 9.33, 18.7], [-6.69, 3.21, 19.83], [-9.36, 6.86, 20.18], [-9.36, 0.74, 21.31], [-6.69, 9.0, 22.09], [-9.36, 3.96, 22.11], [-6.69, 5.78, 22.89], [-6.69, 1.82, 24.02], [-9.36, 8.25, 24.38], [-9.36, 4.3, 25.51], [-6.69, 6.12, 26.29], [-9.36, 1.08, 26.31], [-6.67, 9.38, 26.97], [-6.6, 3.21, 28.18], [-9.04, 6.7, 28.71], [-9.25, 0.5, 29.68], [-6.67, 8.64, 30.12], [-9.44, 3.75, 30.05], [-4.5, 7.44, 32.43], [-6.95, 3.3, 32.07], [-0.19, 6.61, 52.58], [-2.91, 2.38, 51.93], [-9.96, 9.21, 51.93], [-1.98, 4.97, 51.0], [-9.96, 7.51, 51.26], [-6.35, 5.77, 50.41], [-1.02, 7.65, 50.44], [-4.43, 0.74, 50.45], [-3.77, 6.59, 49.93], [-5.61, 8.33, 49.98], [-9.18, 8.25, 49.66], [-2.78, 9.22, 49.03], [-5.48, 6.68, 49.1], [-1.86, 5.06, 48.38], [-7.15, 6.86, 48.26], [-5.26, 5.07, 48.2], [-4.66, 0.65, 47.66], [-1.09, 7.54, 47.64], [-4.61, 7.58, 47.67], [-3.68, 3.3, 46.96], [-1.01, 5.84, 46.89], [-2.74, 9.28, 46.28], [-2.73, 6.03, 46.16], [-6.33, 9.17, 46.15], [-0.18, 9.85, 45.53], [-1.93, 1.67, 45.54], [-0.16, 6.59, 45.4], [-4.57, 7.52, 44.79], [-1.9, 10.04, 44.79], [-3.63, 3.4, 44.17], [-3.62, 0.15, 44.05], [-1.87, 8.33, 44.04], [-6.42, 9.01, 43.42], [-2.82, 5.87, 43.42], [-1.05, 0.72, 43.29], [-0.11, 6.68, 42.67], [-2.79, 4.16, 42.67], [-4.53, 7.6, 42.06], [-4.51, 4.35, 41.93], [-8.11, 7.49, 41.92], [-1.96, 8.17, 41.3], [-3.71, 10.07, 41.31], [-1.94, 4.91, 41.18], [-6.36, 5.84, 40.56], [-3.68, 8.36, 40.56], [-0.07, 6.76, 39.94], [-5.4, 8.55, 39.82], [-3.65, 6.65, 39.81], [-2.85, 2.29, 39.19], [-9.96, 9.23, 39.2], [-2.84, 9.11, 39.06], [-1.9, 5.01, 38.6], [-9.93, 7.51, 38.48], [-6.32, 5.83, 37.62], [-0.96, 7.63, 37.71], [-4.51, 0.76, 37.7], [-3.78, 6.56, 37.08], [-5.67, 8.41, 36.96], [-9.13, 8.27, 36.91], [-2.86, 9.13, 36.5], [-5.44, 6.72, 36.25], [-1.91, 5.17, 35.68], [-7.09, 6.79, 35.28], [-5.25, 5.12, 35.24], [-4.52, 0.75, 34.88], [-0.92, 7.75, 34.99], [-4.43, 7.6, 34.84], [-8.89, 8.34, 34.16], [-6.27, 0.75, 34.12], [-2.44, 6.34, 33.29], [-6.22, 9.04, 33.48], [-5.33, 1.38, 32.5], [-5.54, 1.58, 52.58], [-8.26, 7.42, 51.93], [-4.61, 4.17, 51.93], [-7.33, 10.01, 51.0], [-4.61, 2.47, 51.26], [-1.0, 0.73, 50.41], [-6.37, 2.61, 50.44], [-9.78, 5.78, 50.45], [-9.12, 1.55, 49.93], [-0.26, 3.29, 49.98], [-3.83, 3.21, 49.66], [-8.13, 4.19, 49.03], [-0.13, 1.64, 49.1], [-7.21, 0.02, 48.38], [-1.8, 1.82, 48.26], [-10.61, 0.03, 48.2], [-10.01, 5.69, 47.66], [-6.44, 2.5, 47.64], [-9.96, 2.54, 47.67], [-9.03, 8.33, 46.96], [-6.36, 0.8, 46.89], [-8.09, 4.24, 46.28], [-8.08, 0.99, 46.16], [-0.97, 4.13, 46.15], [-5.53, 4.81, 45.53], [-7.28, 6.71, 45.54], [-5.51, 1.56, 45.4], [-9.92, 2.48, 44.79], [-7.25, 5.0, 44.79], [-8.99, 8.44, 44.17], [-8.97, 5.19, 44.05], [-7.22, 3.29, 44.04], [-1.07, 3.97, 43.42], [-8.17, 0.83, 43.42], [-6.4, 5.75, 43.29], [-5.46, 1.64, 42.67], [-8.14, 9.2, 42.67], [-9.88, 2.56, 42.06], [-9.86, 9.39, 41.93], [-2.76, 2.45, 41.92], [-7.31, 3.13, 41.3], [-9.06, 5.03, 41.31], [-7.29, 9.95, 41.18], [-1.0, 0.8, 40.56], [-9.03, 3.32, 40.56], [-5.42, 1.72, 39.94], [-0.05, 3.51, 39.82], [-9.0, 1.61, 39.81], [-8.2, 7.33, 39.19], [-4.61, 4.19, 39.2], [-8.19, 4.07, 39.06], [-7.28, 10.04, 38.58], [-4.57, 2.47, 38.49], [-0.91, 0.66, 37.23], [-6.23, 2.63, 37.6], [-9.87, 5.78, 37.74], [-9.04, 1.6, 36.98], [-0.35, 3.31, 36.93], [-3.67, 3.23, 36.97], [-8.12, 4.19, 36.52], [-10.64, 1.74, 36.06], [-7.27, 0.16, 35.57], [-1.53, 1.87, 34.87], [-10.29, 0.34, 34.77], [-9.82, 5.7, 35.07], [-6.41, 2.72, 34.48], [-9.7, 2.81, 34.74], [-3.61, 3.36, 34.39], [-0.85, 5.97, 34.38], [-7.91, 1.07, 33.08], [-1.01, 4.27, 33.34], [-10.52, 6.63, 32.87]], "relaxed_positions_A": [[-4.01, 8.2, 7.9], [-4.01, 4.12, 8.38], [-1.33, 6.24, 9.17], [-4.01, 1.13, 9.62], [-1.33, 9.5, 10.33], [-1.33, 3.24, 11.31], [-4.01, 6.86, 11.76], [-4.01, 0.74, 12.93], [-1.34, 9.0, 13.7], [-4.01, 3.96, 13.72], [-1.34, 5.78, 14.5], [-1.34, 1.82, 15.63], [-4.01, 8.25, 15.99], [-4.01, 4.3, 17.12], [-1.34, 6.12, 17.9], [-4.01, 1.08, 17.92], [-1.34, 9.33, 18.7], [-1.34, 3.21, 19.83], [-4.01, 6.86, 20.18], [-4.01, 0.74, 21.31], [-1.34, 9.0, 22.09], [-4.01, 3.96, 22.11], [-1.34, 5.78, 22.89], [-1.34, 1.82, 24.02], [-4.01, 8.25, 24.38], [-4.01, 4.3, 25.51], [-1.34, 6.12, 26.29], [-4.01, 1.08, 26.31], [-1.37, 9.3, 27.23], [-1.56, 3.05, 28.27], [-4.08, 6.88, 28.57], [-4.23, 0.81, 30.29], [-1.45, 9.15, 30.66], [-4.13, 4.18, 30.57], [-1.21, 5.71, 31.12], [-0.19, 1.92, 32.75], [-9.36, 8.2, 7.9], [-9.36, 4.12, 8.38], [-6.68, 6.24, 9.17], [-9.36, 1.13, 9.62], [-6.68, 9.5, 10.33], [-6.68, 3.24, 11.31], [-9.36, 6.86, 11.76], [-9.36, 0.74, 12.93], [-6.69, 9.0, 13.7], [-9.36, 3.96, 13.72], [-6.69, 5.78, 14.5], [-6.69, 1.82, 15.63], [-9.36, 8.25, 15.99], [-9.36, 4.3, 17.12], [-6.69, 6.12, 17.9], [-9.36, 1.08, 17.92], [-6.69, 9.33, 18.7], [-6.69, 3.21, 19.83], [-9.36, 6.86, 20.18], [-9.36, 0.74, 21.31], [-6.69, 9.0, 22.09], [-9.36, 3.96, 22.11], [-6.69, 5.78, 22.89], [-6.69, 1.82, 24.02], [-9.36, 8.25, 24.38], [-9.36, 4.3, 25.51], [-6.69, 6.12, 26.29], [-9.36, 1.08, 26.31], [-6.67, 9.36, 26.94], [-6.6, 3.24, 28.18], [-9.15, 6.69, 28.65], [-9.26, 0.43, 29.66], [-6.68, 8.5, 30.1], [-9.46, 3.67, 30.02], [-4.48, 7.42, 32.46], [-6.99, 3.29, 32.1], [-0.17, 6.63, 52.55], [-2.88, 2.39, 51.91], [-9.94, 9.23, 51.9], [-1.95, 4.98, 50.97], [-9.94, 7.52, 51.23], [-6.32, 5.78, 50.38], [-0.99, 7.66, 50.41], [-4.41, 0.76, 50.42], [-3.74, 6.6, 49.91], [-5.59, 8.35, 49.96], [-9.16, 8.26, 49.64], [-2.75, 9.24, 49.01], [-5.45, 6.69, 49.07], [-1.83, 5.07, 48.36], [-7.12, 6.88, 48.23], [-5.23, 5.09, 48.18], [-4.63, 0.66, 47.63], [-1.06, 7.56, 47.62], [-4.58, 7.6, 47.65], [-3.66, 3.31, 46.93], [-0.99, 5.86, 46.86], [-2.72, 9.29, 46.26], [-2.7, 6.04, 46.13], [-6.3, 9.18, 46.12], [-0.15, 9.86, 45.5], [-1.9, 1.68, 45.51], [-0.13, 6.61, 45.38], [-4.54, 7.54, 44.76], [-1.87, 10.05, 44.76], [-3.61, 3.42, 44.14], [-3.59, 0.16, 44.02], [-1.84, 8.34, 44.01], [-6.39, 9.02, 43.39], [-2.79, 5.88, 43.4], [-1.03, 0.73, 43.26], [-0.09, 6.7, 42.65], [-2.76, 4.17, 42.65], [-4.5, 7.61, 42.03], [-4.48, 4.36, 41.91], [-8.08, 7.5, 41.9], [-1.94, 8.18, 41.28], [-3.69, 10.08, 41.28], [-1.92, 4.93, 41.15], [-6.33, 5.86, 40.53], [-3.65, 8.37, 40.53], [-0.04, 6.77, 39.92], [-5.38, 8.56, 39.79], [-3.62, 6.66, 39.78], [-2.83, 2.3, 39.16], [-9.93, 9.24, 39.17], [-2.81, 9.13, 39.04], [-1.89, 5.03, 38.49], [-9.9, 7.52, 38.43], [-6.29, 5.84, 37.68], [-0.95, 7.63, 37.68], [-4.48, 0.76, 37.66], [-3.72, 6.6, 37.11], [-5.67, 8.42, 36.97], [-9.1, 8.31, 36.88], [-2.82, 9.16, 36.44], [-5.41, 6.72, 36.27], [-1.9, 5.14, 35.68], [-7.09, 6.75, 35.3], [-5.22, 5.09, 35.29], [-4.49, 0.75, 34.82], [-0.91, 7.72, 34.99], [-4.4, 7.6, 34.85], [-8.88, 8.3, 34.21], [-6.26, 0.73, 34.09], [-2.45, 6.29, 33.3], [-6.2, 9.01, 33.47], [-5.41, 1.32, 32.43], [-5.52, 1.59, 52.55], [-8.23, 7.43, 51.91], [-4.59, 4.19, 51.9], [-7.3, 10.02, 50.97], [-4.58, 2.48, 51.23], [-0.97, 0.74, 50.38], [-6.34, 2.62, 50.41], [-9.76, 5.8, 50.42], [-9.09, 1.56, 49.91], [-0.24, 3.31, 49.96], [-3.81, 3.22, 49.64], [-8.1, 4.2, 49.01], [-0.1, 1.65, 49.07], [-7.18, 0.03, 48.36], [-1.77, 1.84, 48.23], [-10.58, 0.05, 48.18], [-9.98, 5.7, 47.63], [-6.41, 2.52, 47.62], [-9.93, 2.56, 47.65], [-9.01, 8.35, 46.93], [-6.34, 0.82, 46.86], [-8.07, 4.26, 46.26], [-8.05, 1.0, 46.13], [-0.95, 4.14, 46.12], [-5.5, 4.82, 45.5], [-7.25, 6.72, 45.51], [-5.48, 1.57, 45.38], [-9.9, 2.5, 44.76], [-7.22, 5.01, 44.76], [-8.96, 8.45, 44.14], [-8.94, 5.2, 44.02], [-7.19, 3.31, 44.01], [-1.04, 3.98, 43.39], [-8.15, 0.84, 43.4], [-6.38, 5.77, 43.26], [-5.44, 1.66, 42.65], [-8.11, 9.21, 42.65], [-9.85, 2.58, 42.03], [-9.83, 9.4, 41.91], [-2.73, 2.47, 41.9], [-7.29, 3.14, 41.28], [-9.04, 5.04, 41.28], [-7.27, 9.97, 41.15], [-0.98, 0.82, 40.53], [-9.01, 3.33, 40.53], [-5.39, 1.74, 39.92], [-0.02, 3.52, 39.79], [-8.97, 1.63, 39.78], [-8.18, 7.34, 39.16], [-4.58, 4.2, 39.17], [-8.16, 4.09, 39.04], [-7.25, 10.06, 38.47], [-4.54, 2.48, 38.44], [-0.89, 0.67, 37.31], [-6.24, 2.62, 37.57], [-9.84, 5.79, 37.7], [-8.99, 1.6, 37.01], [-0.31, 3.32, 36.93], [-3.64, 3.25, 36.93], [-8.07, 4.2, 36.46], [-10.62, 1.73, 36.09], [-7.25, 0.15, 35.56], [-1.54, 1.85, 34.91], [-10.28, 0.31, 34.81], [-9.81, 5.69, 35.06], [-6.37, 2.7, 34.46], [-9.67, 2.79, 34.72], [-3.59, 3.37, 34.36], [-0.85, 5.94, 34.37], [-7.92, 1.03, 33.08], [-0.98, 4.23, 33.34], [-10.53, 6.62, 32.86]], "largest_force_eV_per_A": 0.055}, "notes_on_the_results": {"warnings": ["The slab of BaTiF₆ carries a field, by which its levels are put 0.17 eV lower at the interface than in its middle. The values are less sure for that.", "BaTiF₆'s bare levels, and so the dipole, are those of its partly filled plane, and may be far from a real surface's. So may the line-up, where the crystals hardly bond.", "In r²SCAN's narrower gaps the two crystals' bands overlap, so charge that passes between them may make the offsets too small.", "The joined cell has rearranged, moving an atom of Sr in Sr₂Sn by 3.0 Å, and another search could end elsewhere."]}, "run_times": ["structure search with the learned potential PET-MAD and D3 (216 atoms): 648 s on 16 vCPUs (Intel Xeon).", "r²SCAN+rVV10 potentials and edges of a bulk crystal in our DFT code, 2 runs (8 to 12 atoms): 5 s each on 16 vCPUs (AMD EPYC).", "HSE06 band edges of a bulk crystal in our DFT code, 2 runs (8 to 12 atoms): 7 to 15 s each on 16 vCPUs (AMD EPYC, Intel Xeon).", "r²SCAN+rVV10 relaxation of a slab in our DFT code, 3 runs (72 to 216 atoms): 58 to 1,838 s each on 16 vCPUs (AMD EPYC, Intel Xeon).", "r²SCAN+rVV10 single point of a slab in our DFT code, 3 runs (72 to 216 atoms): 31 to 387 s each on 16 vCPUs (AMD EPYC, Intel Xeon)."]}